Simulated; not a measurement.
{"material": "amorphous Si₄₇Al₃₀Y₂₃ oxynitride with 13% N", "family": "silicate, aluminate and oxynitride glasses", "design": {"Al": 30, "Mg": 0, "Sr": 0, "La": 0, "Y": 23, "Sc": 0, "Ta": 0, "Ti": 0, "nitrogen": 13}, "nominal_atomic_percent": {"Si": 17.88, "Al": 11.41, "Y": 8.75, "O": 53.91, "N": 8.05}, "method": "One small cell of this glass, which a learned potential quenched from the melt. r²SCAN in the DFT code relaxed the atoms without spin, in a cell whose volume the potential had set, and HSE06 was run on the result. A gap lies between a cell's highest filled and lowest empty levels at Γ, so tail and defect states count. The formation energy is from the elements' crystals and O₂ and N₂ molecules, with no correction. The quench is many orders of magnitude faster than any real melt's, and the glass has no hydrogen or pores, so a deposited film may be denser or lighter. This composition may crystallise, unmix or lose nitrogen when it is really melted.", "check_against_measurements": "None of these values has been checked against measurements.", "atoms_in_the_cell": {"Al": 10, "N": 7, "O": 43, "Si": 14, "Y": 7}, "shows_crystalline_order": false, "formation_energy_ev_per_atom": -2.879, "r2scan_gap_ev": 4.027, "hse06_gap_ev": 4.961, "relaxation": {"converged": true, "steps": 9, "energy_change_ev": -0.141, "largest_force_left_ev_per_angstrom": 0.041}, "structure_from_the_learned_potential": {"cubic_cell_side_angstrom": 10.141, "positions_angstrom": {"Al": [[3.927, 6.888, 0.557], [1.539, 7.698, 9.488], [5.305, 3.395, 1.94], [8.859, 2.776, 8.424], [2.974, 1.759, 7.009], [1.922, 2.582, 10.0], [6.551, 6.367, 2.678], [0.655, 5.112, 8.302], [5.566, 0.57, 2.703], [1.475, 4.004, 5.181]], "N": [[0.049, 5.297, 1.518], [8.242, 3.462, 6.787], [6.479, 1.988, 2.088], [8.094, 7.367, 2.442], [4.667, 6.645, 9.004], [9.936, 7.666, 0.173], [0.324, 3.472, 9.325]], "O": [[8.208, 4.175, 9.722], [5.556, 6.877, 4.057], [4.674, 1.119, 4.211], [9.618, 1.237, 7.682], [1.94, 5.981, 9.157], [6.89, 4.514, 2.311], [6.451, 9.43, 3.49], [3.493, 8.652, 5.669], [4.124, 5.771, 5.942], [3.062, 2.904, 5.562], [7.61, 0.313, 6.397], [5.732, 3.067, 5.547], [1.867, 8.476, 7.974], [9.746, 4.834, 4.904], [8.737, 9.003, 8.269], [5.433, 6.494, 1.366], [2.082, 3.58, 1.299], [1.874, 0.508, 6.453], [5.779, 4.111, 7.912], [5.796, 9.317, 8.7], [6.827, 5.452, 5.834], [2.905, 8.42, 0.335], [2.761, 6.191, 1.736], [1.908, 4.89, 3.718], [0.338, 2.551, 5.254], [4.922, 3.509, 0.268], [8.132, 2.865, 4.117], [2.9, 2.724, 8.494], [0.516, 7.32, 3.08], [9.59, 6.455, 7.915], [7.51, 1.451, 8.901], [4.592, 0.21, 1.226], [5.874, 7.65, 6.737], [4.539, 1.038, 7.234], [9.08, 2.892, 1.657], [8.107, 8.164, 5.046], [7.291, 7.082, 9.034], [9.063, 9.972, 3.468], [2.223, 0.906, 0.399], [2.658, 9.392, 2.697], [1.486, 4.793, 6.781], [4.314, 3.589, 3.327], [0.951, 8.458, 5.518]], "Si": [[7.725, 2.978, 2.557], [6.639, 3.973, 6.55], [4.451, 2.694, 4.639], [2.997, 9.872, 1.212], [9.543, 4.026, 0.567], [2.158, 9.03, 6.512], [9.685, 6.978, 1.807], [1.714, 4.944, 2.078], [9.07, 3.426, 5.309], [7.984, 8.767, 3.519], [5.807, 7.745, 8.429], [8.247, 0.363, 7.885], [8.888, 7.556, 8.977], [5.531, 6.448, 5.611]], "Y": [[9.842, 0.381, 5.4], [6.285, 5.132, 9.848], [5.29, 1.319, 9.322], [9.587, 6.828, 5.548], [5.554, 9.802, 5.863], [2.562, 7.545, 3.771], [3.573, 4.963, 7.851]]}}, "structure_relaxed_by_dft": {"cubic_cell_side_angstrom": 10.141, "positions_angstrom": {"Al": [[3.915, 6.882, 0.556], [1.528, 7.721, 9.482], [5.294, 3.398, 1.956], [8.896, 2.731, 8.422], [2.966, 1.732, 6.999], [1.913, 2.556, 10.006], [6.554, 6.36, 2.677], [0.658, 5.098, 8.344], [5.559, 0.573, 2.692], [1.473, 4.007, 5.184]], "N": [[0.053, 5.318, 1.501], [8.256, 3.408, 6.791], [6.467, 1.996, 2.095], [8.091, 7.36, 2.422], [4.68, 6.625, 9.008], [9.933, 7.713, 0.168], [0.334, 3.452, 9.34]], "O": [[8.224, 4.191, 9.716], [5.635, 6.817, 4.115], [4.691, 1.129, 4.223], [9.646, 1.202, 7.683], [1.937, 5.999, 9.166], [6.874, 4.516, 2.255], [6.42, 9.398, 3.453], [3.477, 8.625, 5.682], [4.187, 5.718, 6.007], [3.065, 2.909, 5.582], [7.606, 0.339, 6.377], [5.736, 3.102, 5.553], [1.847, 8.493, 7.972], [9.727, 4.885, 4.939], [8.739, 8.958, 8.15], [5.408, 6.515, 1.389], [2.094, 3.587, 1.284], [1.873, 0.49, 6.413], [5.792, 4.029, 7.966], [5.767, 9.33, 8.674], [6.884, 5.443, 5.945], [2.912, 8.418, 0.326], [2.76, 6.185, 1.744], [1.875, 4.885, 3.708], [0.316, 2.564, 5.229], [4.908, 3.51, 0.282], [8.114, 2.928, 4.109], [2.912, 2.671, 8.509], [0.537, 7.429, 2.984], [9.565, 6.422, 7.969], [7.538, 1.426, 8.891], [4.595, 0.254, 1.181], [5.903, 7.648, 6.745], [4.55, 1.045, 7.202], [9.074, 2.895, 1.65], [8.156, 8.259, 5.009], [7.281, 7.12, 9.09], [9.022, 10.01, 3.375], [2.191, 0.88, 0.412], [2.752, 9.404, 2.703], [1.482, 4.773, 6.812], [4.316, 3.604, 3.343], [0.911, 8.43, 5.523]], "Si": [[7.722, 2.978, 2.544], [6.656, 3.935, 6.6], [4.455, 2.705, 4.651], [3.016, 9.875, 1.197], [9.543, 4.03, 0.568], [2.131, 9.014, 6.498], [9.684, 7.0, 1.78], [1.707, 4.942, 2.07], [9.069, 3.46, 5.3], [7.974, 8.785, 3.46], [5.798, 7.752, 8.439], [8.269, 0.355, 7.852], [8.874, 7.576, 8.996], [5.578, 6.407, 5.664]], "Y": [[9.802, 0.343, 5.307], [6.299, 5.129, 9.898], [5.308, 1.375, 9.289], [9.462, 6.84, 5.707], [5.548, 9.783, 5.844], [2.502, 7.574, 3.745], [3.587, 4.932, 7.881]]}}, "run_times": ["a learned potential's quench at 7 K/ps in LAMMPS, 4 melts to a run, 4 runs (397 atoms): 3,627 to 3,814 s each on 4 vCPUs (AMD EPYC).", "a learned potential's quench of 6 small cells in LAMMPS (79 atoms): 182 s on 4 vCPUs (AMD EPYC).", "r²SCAN relaxation, 6 runs (79 to 81 atoms): 24 to 62 s each on 16 vCPUs (Intel Xeon).", "r²SCAN single point, 6 runs (79 to 81 atoms): 6 to 15 s each on 16 vCPUs (Intel Xeon).", "HSE06 single point, 6 runs (79 to 81 atoms): 18 to 45 s each on 16 vCPUs (Intel Xeon)."]}